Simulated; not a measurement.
{"formula": "SbS6IF6", "space_group": "P2/c", "property": "Bader charges", "method": {"name": "r²SCAN+rVV10, with Bader's analysis of the density", "program": "our DFT code", "known_error": "In our tests on over 100 crystals, our DFT code's and VASP's mean charges of an element differed by 0.01 e in the median, and by about 0.3 e at most, in perchlorates, where our DFT code's match a calculation with all the electrons."}, "notes": ["Sites are numbered by element in the order of the structure's list, and are given only where an element's atoms differ by 0.05 e or more.", "A Bader charge is not an oxidation state: in a salt it's usually smaller, and in an alloy it also counts how the atoms share the space.", "Our own script averages the atoms' charges, and gives any maximum of the density on a bond between two like atoms of a non-metal or metalloid to those atoms.", "The values leave out spin–orbit coupling.", "The remaining notes are on the crystal's structure and ground state.", "The gap of a halide in r²SCAN+rVV10 is typically 25 to 35% too narrow, by our tests."], "structure": {"cell": {"a": 8.872, "b": 6.664, "c": 11.238, "beta": 119.84}, "sites": [["Sb", "2a", 0, 0, 0], ["S", "4g", 0.2547, 0.44, 0.3862], ["S", "4g", 0.3506, 0.2689, 0.9014], ["S", "4g", 0.4439, 0.2566, 0.3954], ["I", "2f", 0.5, 0.7317, 0.25], ["F", "4g", 0.0672, 0.2321, 0.6127], ["F", "4g", 0.11, 0.0972, 0.4042], ["F", "4g", 0.209, 0.1329, 0.1251]], "relaxed_in": "r²SCAN+rVV10", "starting_structure": "a guess, made by putting other elements into another crystal's structure, and relaxing or resizing it with learned potentials"}, "values": {"mean_charges_e": {"Sb": 3.4, "S": 0.11, "I": 0.29, "F": -0.73}, "charges_of_unlike_sites_e": {"S1": 0.16, "S2": 0.07, "S3": 0.11}, "mean_basin_volumes_Å3": {"Sb": 8.2, "S": 22.8, "I": 36.9, "F": 16.5}}, "ground_state": {"method": "r²SCAN+rVV10", "program": "our DFT code", "energy_above_hull_meV_per_atom": 7, "magnetic_order": "none"}, "notes_on_the_results": {"notes": ["The basins leave out 3% of the cell, where the density is under 0.001 electrons per bohr³."]}, "run_times": {"this_property": ["Our DFT code, r²SCAN+rVV10 single point with Bader charges (28 atoms, 72 k-points): 29 s on 16 vCPUs (Intel Xeon)."]}}